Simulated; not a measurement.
{"material": "Pnma ZrPtGe(001) on Pmn2₁ Cu₃PSe₄(010)", "family": "metals on semiconductors and insulators", "design": {"substrate": "Cu3PSe4", "film": "ZrPtGe", "fit": 1}, "method": "One abrupt interface between two stoichiometric slabs in vacuum, at 0 K, with the film strained to the substrate. Indices are on the axes of each space group's standard setting. Each crystal was relaxed beforehand in r²SCAN+rVV10 in VASP. The learned potential PET-MAD ranked its faces and endings, and with D3 chose the arrangement, and but for magnetic metals and some other magnets set the film's thinning and inner displacements and each slab's far face, which DFT holds as they are. r²SCAN+rVV10 in our DFT code (PAW, 480 eV, dipole correction) relaxed up to 6 Å on each side of the interface, and the same atoms of each slab alone, for up to three pairs of endings. The values are those of the pair with the highest work of separation less the cost of its two cuts, which is the potential's less what the bare slabs gain in DFT. Band edges are those of the unstrained bulk crystals in HSE06, plus any spin–orbit shift from r²SCAN in VASP, lined up by the atoms' potentials in each slab's middle, and followed to the interface along any field there.", "check_against_measurements": {"summary": "The barriers were compared with published measurements on 249 pairs, whatever face was measured and with a pair's two barriers related by its measured gap, and were 0.45 eV off for electrons and 0.53 for holes (root mean square), with the largest misses on wide gaps. Their differences between two substrates under one metal beat predicting none, though for electrons only narrowly without the gaps of over 5 eV, but those between two metals on one substrate didn't: they were 0.44 eV off against 0.38, though 70% of those measured at 0.2 eV or more had the right sign. The works were compared with those of 62 pairs, mostly from liquid drops on ceramics or glass and then raised by 28% (the median by which the solid metals' calculated surface energies exceed their liquids' measured surface tensions), and were 0.76 J/m² too high on average, most of all on nitrides, SiC and diamond, and their differences were worse than predicting none (1.04 against 0.54 J/m²). The dipole is unchecked. Where two metals' barriers were calculated to differ by 0.65 eV or more, the measured difference was typically a third of that, so a ranking of metals is the calculation's, and may not hold in real contacts. The 25 electron barriers that were calculated at 0.6 eV or less, with 1.5 eV or more for holes, were 0.5 eV too low on average. About a fifth of the library was added after this comparison: most of its magnets, ordered alloys and semimetals, every crystal of over 24 atoms, and those with Pr, Nd or a noble gas. Eleven electron barriers with those metals, seven of them Cr's, were then 0.77 eV off, or 0.43 without Cr on BN, which was 2.2 eV too low. Three more were stopped unfinished.", "properties": {"electron barrier": {"bar": "missed, with an error in a change of substrate of 0.63 eV, against a bar of 0.40 and 1.31 for predicting no change", "least_change_taken_as_resolved": "0.65 eV"}, "hole barrier": {"bar": "missed, with an error in a change of substrate of 0.80 eV, against a bar of 0.40 and 1.71 for predicting no change", "least_change_taken_as_resolved": "0.8 eV"}}, "failed": {"a barrier's change between two metals on one substrate": "an error of 0.44 eV, against a bar of 0.40 and 0.38 for predicting no change", "work of separation": "an error in a change of 1.04 J/m², against a bar of 0.45 and 0.54 for predicting no change"}}, "known_limit": "Against measurements of liquid metals on crystals with a gap, this method's works of separation did worse than predicting no change. They are those of ideal, clean faces, and can be many times the measured ones, above all on diamond, SiC and nitrides.", "warnings": ["Nothing tests how far the two crystals would react in time, or whether this interface could be grown. Other faces, endings or oxygen contents can give very different values."], "substrate": {"formula": "Cu3PSe4", "space_group": "Pmn2_1", "lattice_lengths_A": [7.638, 6.639, 6.357], "face": "(010)", "cells_in_the_ending": 1, "outer_planes_before_relaxing": "Cu₂Se₂, CuPSe₂ at 1.2 Å", "on_the_relaxed_bare_face": "each element's outermost atom lies at a depth of 0.0 Å for Se, 0.9 Å for Cu and 1.1 Å for P", "hse06_gap_eV": 1.07, "r2scan_rvv10_gap_without_spin_orbit_coupling_eV": 0.37, "spin_orbit_coupling_included": true, "bare_ionisation_energy_eV": 5.28, "bare_electron_affinity_eV": 4.21}, "film": {"formula": "ZrPtGe", "space_group": "Pnma", "lattice_lengths_A": [6.677, 3.977, 7.685], "face": "(001)", "cells_in_the_ending": 1, "outer_planes_before_relaxing": "Pt, Ge at 0.4 Å, Zr at 0.9 Å, Zr at 1.9 Å", "on_the_relaxed_bare_face": "each element's outermost atom lies at a depth of 0.0 Å for Pt, 0.0 Å for Ge and 0.7 Å for Zr", "note": "The lattice lengths are the unstrained crystal's, and the bare levels the strained film's.", "bare_work_function_eV": 4.6}, "fit": "2 cells of ZrPtGe(001) on 1 of Cu₃PSe₄(010), with [100] along [001], in 48.6 Å² and 100 atoms; the film is strained by −4.0% and −4.8% in the plane and +4.3% along its normal", "values": {"electron_barrier_eV": 0.49, "hole_barrier_eV": 0.58, "work_of_separation_J_per_m2": 1.68, "shortest_distance_across_A": 2.47, "interface_dipole_eV": -0.1}, "standard_errors": {}, "definitions": {"electron_barrier_eV": "The substrate's conduction edge less the Fermi level.", "hole_barrier_eV": "The Fermi level less the substrate's valence edge.", "work_of_separation_J_per_m2": "The energy to part the interface into two relaxed slabs, with the film still strained.", "shortest_distance_across_A": "The shortest distance between an atom of the substrate and one of the film.", "interface_dipole_eV": "How far joining raises the film's levels against the substrate's, from where a common vacuum level puts them."}, "search": ["the learned potential PET-MAD, with D3's dispersion, relaxed 48 placings of 3 pairs of endings, and has a work of separation of 1.97 J/m² for this one", "Cu₃PSe₄ ends, before relaxing and in one cell of its face, in Cu₂Se₂, CuPSe₂ at 1.2 Å", "ZrPtGe ends, before relaxing and in one cell of its face, in Pt, Ge at 0.4 Å, Zr at 0.9 Å, Zr at 1.9 Å"], "other_endings": ["in the same DFT with ZrPtGe ending in Ge, Zr at 0.5 Å, Zr at 1.5 Å, Ge at 2.0 Å, which ranks 0.22 J/m² behind: electron barrier 0.53 eV, hole barrier 0.54 eV, dipole −0.87 eV and work of separation 1.63 J/m², with a bare work function of 3.87 eV for ZrPtGe and Ge–Cu nearest across (its joined cell's furthest atom, of Se, moved 0.88 Å)", "in the same DFT with ZrPtGe ending in Pt, Pt at 1.0 Å, Ge at 1.4 Å, Zr at 1.9 Å, which ranks 0.23 J/m² behind: electron barrier 0.72 eV, hole barrier 0.35 eV, dipole −0.11 eV and work of separation 1.46 J/m², with a bare work function of 4.82 eV for ZrPtGe and Pt–P nearest across (its joined cell's furthest atom, of Cu, moved 1.77 Å; less sure, for charge in r²SCAN's own bands, a rearranged joined cell, a rearranged bare slab and the start of a reaction or of mixing)"], "bonding": "shortest distance across 2.47 Å (Ge–Cu, the film's atom first); contacts within 1.17 times their covalent radii and 0.7 Å of both atoms' shortest: Ge–Cu 8.2 per nm² at 2.47–2.49 Å, Pt–Se 8.2 per nm² at 2.63–2.77 Å, Zr–Se 4.1 per nm² at 2.68 Å, Pt–Cu 8.2 per nm² at 2.80–2.81 Å, Zr–Cu 4.1 per nm² at 3.11 Å", "structure": {"cell_A": [[6.357, 0.0, 0.0], [0.0, 7.638, 0.0], [0.0, 0.0, 50.4]], "symbols": "Se Se Cu Cu Se P Cu Se Se Cu P Se Cu Cu Se Se Se Se Cu Cu Se P Cu Se Se Cu P Se Cu Cu Se Se Se Se Cu Cu Se P Cu Se Se Cu P Se Cu Cu Se Se Se Se Cu Cu Se P Cu Se Se Cu P Se Cu Cu Se Se Pt Ge Zr Zr Ge Pt Pt Ge Zr Zr Ge Pt Pt Ge Zr Zr Ge Pt Pt Ge Zr Zr Ge Pt Pt Ge Zr Zr Ge Pt Pt Ge Zr Zr Ge Pt", "substrate_atoms": 64, "positions_from_the_learned_potential_A": [[5.7, 2.01, 6.76], [5.69, 5.64, 6.77], [3.59, 1.85, 7.69], [3.58, 5.79, 7.69], [2.31, 3.82, 7.66], [0.05, 3.83, 7.9], [6.12, 0.01, 8.05], [2.3, 7.64, 8.25], [5.61, 3.82, 10.03], [3.2, 3.82, 9.91], [3.19, 0.0, 10.31], [5.46, 7.64, 10.35], [0.09, 1.96, 11.24], [0.09, 5.67, 11.25], [2.46, 1.86, 11.33], [2.46, 5.78, 11.33], [5.63, 1.96, 13.49], [5.63, 5.68, 13.49], [3.27, 1.87, 13.59], [3.27, 5.76, 13.59], [2.29, 3.82, 14.54], [0.02, 3.82, 14.58], [0.0, 0.0, 14.72], [2.4, 0.0, 14.77], [5.58, 3.82, 16.69], [3.18, 3.82, 16.75], [3.2, 0.0, 16.88], [5.47, 0.0, 16.93], [0.09, 1.94, 17.87], [0.09, 5.69, 17.87], [2.46, 1.86, 17.97], [2.46, 5.78, 17.97], [5.63, 1.96, 20.13], [5.63, 5.68, 20.13], [3.27, 1.87, 20.23], [3.27, 5.76, 20.23], [2.29, 3.82, 21.18], [0.02, 3.82, 21.22], [0.0, 0.0, 21.36], [2.4, 0.0, 21.41], [5.58, 3.82, 23.33], [3.18, 3.82, 23.39], [3.2, 0.0, 23.52], [5.47, 0.0, 23.57], [0.09, 1.94, 24.51], [0.09, 5.69, 24.51], [2.46, 1.86, 24.61], [2.46, 5.78, 24.61], [5.68, 1.97, 26.79], [5.68, 5.67, 26.79], [3.32, 1.97, 26.83], [3.31, 5.68, 26.83], [2.3, 3.82, 27.89], [0.0, 3.82, 27.93], [0.18, 7.64, 27.92], [2.57, 0.01, 27.95], [5.59, 3.81, 30.09], [3.24, 3.8, 30.03], [3.35, 7.62, 30.04], [5.59, 7.63, 30.1], [6.04, 1.88, 31.85], [6.02, 5.73, 31.84], [2.28, 1.95, 31.45], [2.27, 5.65, 31.46], [4.59, 7.62, 43.64], [2.09, 7.62, 43.63], [0.28, 1.9, 42.92], [3.39, 1.9, 41.91], [5.32, 7.62, 41.27], [1.45, 7.62, 40.98], [5.9, 1.89, 39.8], [2.02, 1.89, 39.41], [3.85, 7.62, 38.93], [0.68, 7.62, 37.81], [5.2, 1.9, 37.34], [2.72, 1.89, 36.95], [4.61, 7.62, 35.82], [2.13, 7.62, 35.43], [0.25, 1.88, 34.9], [3.48, 1.9, 33.82], [5.26, 7.62, 33.25], [1.38, 7.62, 33.05], [4.59, 3.81, 43.64], [2.09, 3.8, 43.63], [0.28, 5.71, 42.92], [3.39, 5.72, 41.91], [5.32, 3.8, 41.27], [1.45, 3.8, 40.98], [5.9, 5.71, 39.8], [2.02, 5.71, 39.41], [3.85, 3.8, 38.93], [0.68, 3.8, 37.82], [5.2, 5.71, 37.34], [2.72, 5.72, 36.95], [4.62, 3.8, 35.8], [2.12, 3.8, 35.45], [0.25, 5.72, 34.9], [3.48, 5.7, 33.82], [5.27, 3.8, 33.22], [1.38, 3.8, 33.09]], "relaxed_positions_A": [[5.7, 2.01, 6.76], [5.69, 5.64, 6.77], [3.59, 1.85, 7.69], [3.58, 5.79, 7.69], [2.31, 3.82, 7.66], [0.05, 3.83, 7.9], [6.12, 0.01, 8.05], [2.3, 7.64, 8.25], [5.61, 3.82, 10.03], [3.2, 3.82, 9.91], [3.19, 0.0, 10.31], [5.46, 7.64, 10.35], [0.09, 1.96, 11.24], [0.09, 5.67, 11.25], [2.46, 1.86, 11.33], [2.46, 5.78, 11.33], [5.63, 1.96, 13.49], [5.63, 5.68, 13.49], [3.27, 1.87, 13.59], [3.27, 5.76, 13.59], [2.29, 3.82, 14.54], [0.02, 3.82, 14.58], [0.0, 0.0, 14.72], [2.4, 0.0, 14.77], [5.58, 3.82, 16.69], [3.18, 3.82, 16.75], [3.2, 0.0, 16.88], [5.47, 0.0, 16.93], [0.09, 1.94, 17.87], [0.09, 5.69, 17.87], [2.46, 1.86, 17.97], [2.46, 5.78, 17.97], [5.63, 1.96, 20.13], [5.63, 5.68, 20.13], [3.27, 1.87, 20.23], [3.27, 5.76, 20.23], [2.29, 3.82, 21.18], [0.02, 3.82, 21.22], [0.0, 0.0, 21.36], [2.4, 0.0, 21.41], [5.58, 3.82, 23.33], [3.18, 3.82, 23.39], [3.2, 0.0, 23.52], [5.47, 0.0, 23.57], [0.09, 1.94, 24.51], [0.09, 5.69, 24.51], [2.46, 1.86, 24.61], [2.46, 5.78, 24.61], [5.66, 1.96, 26.77], [5.66, 5.69, 26.77], [3.31, 1.96, 26.83], [3.31, 5.7, 26.84], [2.29, 3.83, 27.86], [-0.01, 3.82, 27.93], [0.1, 7.64, 27.96], [2.48, 0.02, 27.92], [5.6, 3.81, 30.08], [3.26, 3.8, 29.98], [3.25, 7.63, 30.02], [5.48, 7.64, 30.11], [6.15, 1.88, 31.95], [6.13, 5.72, 31.95], [2.28, 2.0, 31.43], [2.26, 5.58, 31.45], [4.62, 7.62, 43.72], [2.12, 7.62, 43.71], [0.31, 1.89, 43.0], [3.42, 1.89, 41.99], [5.35, 7.61, 41.35], [1.48, 7.61, 41.06], [5.94, 1.89, 39.88], [2.05, 1.88, 39.5], [3.88, 7.61, 39.01], [0.72, 7.61, 37.87], [5.21, 1.88, 37.43], [2.74, 1.88, 37.01], [4.64, 7.61, 35.84], [2.16, 7.61, 35.5], [0.26, 1.87, 35.02], [3.48, 1.9, 33.83], [5.29, 7.62, 33.29], [1.46, 7.61, 33.13], [4.62, 3.8, 43.72], [2.12, 3.8, 43.71], [0.31, 5.71, 43.0], [3.42, 5.71, 41.99], [5.35, 3.8, 41.35], [1.48, 3.79, 41.06], [5.94, 5.71, 39.88], [2.05, 5.7, 39.5], [3.88, 3.8, 39.01], [0.71, 3.8, 37.89], [5.21, 5.71, 37.43], [2.74, 5.71, 37.01], [4.65, 3.8, 35.85], [2.16, 3.79, 35.53], [0.26, 5.72, 35.02], [3.48, 5.69, 33.83], [5.29, 3.79, 33.28], [1.41, 3.8, 33.18]], "largest_force_eV_per_A": 0.047}, "run_times": ["structure search with the learned potential PET-MAD and D3 (100 atoms): 254 s on 16 vCPUs (AMD EPYC).", "r²SCAN+rVV10 potentials and edges of a bulk crystal in our DFT code (16 atoms): 9 s on 16 vCPUs (AMD EPYC).", "HSE06 band edges of a bulk crystal in our DFT code (16 atoms): 11 s on 16 vCPUs (AMD EPYC).", "r²SCAN+rVV10 relaxation of a slab in our DFT code, 7 runs (36 to 100 atoms): 81 to 702 s each on 16 vCPUs (Intel Xeon).", "r²SCAN+rVV10 single point of a slab in our DFT code, 7 runs (36 to 100 atoms): 49 to 987 s each on 16 vCPUs (Intel Xeon)."]}